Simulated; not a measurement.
{"material": "amorphous Ge₁₇Ga₁₄As₉Se₃₁.₂Te₂₈.₈", "family": "chalcogenide glasses", "design": {"Ge": 17, "As": 9, "Sb": 0, "Si": 0, "Ga": 14, "chalcogens": {"Se": 52, "Te": 48}}, "nominal_atomic_percent": {"Ge": 17, "Ga": 14, "As": 9, "Se": 31.2, "Te": 28.8}, "method": "One small cell of this glass, which a learned potential quenched from the melt. r²SCAN-D3 in the DFT code relaxed the atoms without spin, in a cell whose volume the potential had set, and HSE06 was run on the result. A gap lies between a cell's highest filled and lowest empty levels at Γ. The gap without tail states leaves about four orbitals per hundred atoms out of each band. The formation energy is from the elements' crystals, with no correction. The quench is many orders of magnitude faster than any real melt's, and the glass has no hydrogen or pores, so a deposited film may be denser or lighter. This composition may crystallise or unmix when it is really melted. In tests r²SCAN-D3 lowered the potential's resting cells by 20 to 75 meV/atom, so the potential's structures are approximate.", "check_against_measurements": "None of these values has been checked against measurements.", "atoms_in_the_cell": {"As": 7, "Ga": 11, "Ge": 13, "Se": 24, "Te": 22}, "shows_crystalline_order": false, "formation_energy_ev_per_atom": -0.187, "r2scan_gap_ev": 0.691, "r2scan_gap_without_tail_states_ev": 1.213, "hse06_gap_ev": 0.975, "hse06_gap_without_tail_states_ev": 1.624, "relaxation": {"converged": true, "steps": 12, "energy_change_ev": -1.845, "largest_force_left_ev_per_angstrom": 0.053}, "structure_from_the_learned_potential": {"cubic_cell_side_angstrom": 13.338, "positions_angstrom": {"As": [[12.187, 3.824, 2.097], [4.291, 8.064, 7.781], [9.654, 4.107, 8.263], [12.236, 5.829, 5.846], [11.613, 1.142, 10.36], [4.022, 7.21, 12.177], [12.85, 3.485, 4.508]], "Ga": [[9.678, 6.632, 10.863], [1.864, 5.406, 7.856], [1.391, 10.674, 10.521], [2.343, 12.938, 0.07], [1.703, 10.236, 2.604], [3.068, 2.117, 2.714], [4.982, 9.098, 4.468], [2.459, 8.665, 0.017], [12.67, 10.636, 13.101], [3.875, 2.268, 8.029], [1.075, 12.978, 7.811]], "Ge": [[6.991, 3.511, 1.613], [10.646, 7.638, 5.145], [10.168, 3.145, 10.456], [5.325, 6.691, 0.887], [7.981, 8.978, 6.566], [9.419, 13.318, 12.759], [4.59, 12.268, 9.73], [5.87, 2.31, 5.033], [11.564, 0.282, 5.938], [3.691, 4.9, 1.457], [8.401, 1.449, 2.308], [7.734, 0.853, 8.774], [11.579, 5.722, 8.255]], "Se": [[10.862, 2.53, 5.424], [3.322, 10.861, 0.844], [6.011, 3.046, 7.273], [2.412, 4.339, 3.368], [6.91, 11.934, 9.387], [10.909, 7.809, 9.109], [0.486, 12.497, 11.904], [0.161, 5.24, 9.575], [1.288, 1.021, 1.636], [3.611, 13.132, 7.698], [8.423, 6.88, 5.539], [10.865, 4.821, 11.96], [3.712, 10.18, 10.35], [0.473, 8.813, 11.93], [4.799, 7.027, 5.673], [2.176, 3.296, 6.708], [4.085, 0.888, 4.452], [4.734, 2.701, 0.922], [0.501, 13.27, 5.494], [6.7, 10.553, 5.42], [12.811, 10.919, 2.098], [3.941, 5.974, 8.926], [0.302, 10.843, 8.449], [7.195, 5.444, 0.101]], "Te": [[10.387, 13.18, 8.414], [6.735, 8.561, 8.858], [10.058, 5.266, 2.441], [6.165, 8.79, 2.12], [7.926, 0.761, 4.801], [0.284, 1.883, 8.91], [1.702, 7.658, 2.309], [2.252, 5.302, 12.614], [6.301, 4.583, 3.875], [1.043, 7.213, 6.116], [10.289, 10.58, 11.922], [2.855, 10.6, 4.845], [11.034, 7.861, 2.584], [7.467, 12.707, 1.078], [10.36, 11.78, 4.479], [7.944, 2.022, 11.349], [7.751, 5.495, 9.426], [4.284, 0.545, 11.774], [10.575, 9.93, 6.592], [8.766, 8.341, 12.634], [10.943, 1.414, 1.577], [3.904, 3.04, 10.51]]}}, "structure_relaxed_by_dft": {"cubic_cell_side_angstrom": 13.338, "positions_angstrom": {"As": [[12.137, 4.2, 2.542], [4.318, 8.263, 7.751], [9.472, 4.313, 8.158], [12.22, 5.956, 5.949], [11.7, 1.246, 10.182], [4.213, 7.247, 12.177], [12.668, 3.666, 4.966]], "Ga": [[9.632, 6.772, 10.9], [1.898, 5.507, 7.823], [1.326, 10.582, 10.306], [2.442, 12.765, 13.281], [1.609, 9.984, 2.553], [3.08, 1.947, 2.821], [4.872, 9.057, 4.393], [2.482, 8.623, 13.21], [12.761, 10.659, 12.9], [3.885, 2.32, 8.419], [1.068, 13.118, 7.753]], "Ge": [[6.808, 3.471, 1.824], [10.464, 7.461, 4.981], [10.117, 3.206, 10.25], [5.247, 6.537, 0.962], [7.9, 9.039, 6.569], [9.849, 0.065, 12.637], [4.569, 12.108, 9.696], [5.798, 2.275, 5.188], [11.515, 0.327, 5.964], [3.476, 4.842, 1.406], [8.445, 1.579, 2.304], [7.718, 0.695, 8.448], [11.533, 5.779, 8.321]], "Se": [[10.613, 2.539, 5.524], [3.303, 10.733, 0.892], [6.102, 2.86, 7.515], [2.312, 4.162, 3.335], [6.82, 11.65, 9.11], [10.91, 7.906, 9.141], [0.623, 12.483, 11.707], [0.167, 5.373, 9.525], [1.474, 1.082, 1.312], [3.615, 13.226, 7.801], [8.24, 6.875, 5.663], [10.669, 4.816, 11.904], [3.683, 10.069, 10.366], [0.489, 8.784, 11.736], [4.72, 7.038, 5.764], [2.5, 3.406, 6.82], [4.026, 0.766, 4.634], [4.724, 2.547, 1.047], [0.451, 0.125, 5.402], [6.575, 10.545, 5.41], [12.726, 10.867, 1.921], [3.762, 6.383, 9.091], [0.393, 10.887, 8.186], [7.102, 5.163, 0.169]], "Te": [[10.506, 13.099, 8.438], [6.834, 8.63, 8.993], [9.893, 5.565, 2.787], [6.361, 8.372, 2.347], [7.815, 0.721, 4.699], [0.311, 2.089, 8.716], [1.564, 7.423, 1.963], [2.454, 5.317, 12.33], [6.232, 4.583, 4.063], [1.156, 7.145, 5.888], [10.379, 10.784, 11.616], [2.733, 10.491, 4.815], [10.976, 8.201, 2.568], [8.035, 12.676, 1.082], [10.373, 11.674, 4.597], [8.054, 1.71, 10.999], [7.624, 5.709, 9.478], [4.717, 0.128, 11.92], [10.461, 9.859, 6.691], [9.015, 8.603, 12.677], [11.045, 1.872, 1.856], [3.877, 2.681, 11.02]]}}, "run_times": ["a learned potential's quench at 0.5 K/ps in LAMMPS, 4 melts to a run, 4 runs (399 to 400 atoms): 4,798 to 4,887 s each on 4 vCPUs (AMD EPYC).", "a learned potential's quench of 6 small cells in LAMMPS (80 atoms): 152 s on 4 vCPUs (AMD EPYC).", "r²SCAN-D3 relaxation, 6 runs (77 to 80 atoms): 117 to 941 s each on 16 vCPUs (AMD EPYC, Intel Xeon).", "r²SCAN-D3 single point, 6 runs (77 to 80 atoms): 9 to 11 s each on 16 vCPUs (AMD EPYC).", "HSE06 single point, 6 runs (77 to 80 atoms): 27 to 70 s each on 16 vCPUs (AMD EPYC, Intel Xeon)."]}